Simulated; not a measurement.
{"formula": "MnMo2S4", "space_group": "C2/m", "property": "magnetic ground state among collinear orders", "method": {"name": "r²SCAN", "program": "dft", "known_error": "On insulators without a U in our tests, it told rightly whether a magnet has a net moment or is an antiferromagnet in 124 of 135, missed measured ordered moments by 0.4 μB on average, and gave an order to 9 of 22 that really have none. Its competing phases and elements may have used any of our builds. Put on one zero, their energies agreed within 0.13 meV per atom in nine of ten, but about one magnetic run in fifty ended in another state."}, "notes": ["The moments are spins alone, and a site's is that within a sphere whose radius is about 0.4 of its atom's shortest bond."], "caution": "Some of these results are doubtful; see the notes after them.", "values": {"magnetic_order": "antiferromagnetic", "kind_of_order_is_decided_in_this_method": true, "net_moment_μB_per_formula_unit": 0.0, "site_moments_μB": {"Mn": [4.15, -4.15], "Mo": [0.44, -0.44, 0.41, -0.41]}, "list_of_orders": [{"order": "the ground state's order (spins opposed in all of the Mn–Mn pairs at 3.30 Å and half at 5.91 Å)", "energy_meV_per_magnetic_atom": -108}, {"order": "spins opposed in all of the Mn–Mn pairs at 3.30 Å and all at 5.91 Å", "energy_meV_per_magnetic_atom": -107}, {"order": "spins opposed in all of the Mn–Mn pairs at 3.30 Å and none at 5.91 Å", "energy_meV_per_magnetic_atom": -106}, {"order": "spins opposed in half of the Mn–Mn pairs at 3.30 Å and all at 5.91 Å (0.2 μB on Mo)", "energy_meV_per_magnetic_atom": -40}, {"order": "parallel spins (0.2 μB on Mo)", "energy_meV_per_magnetic_atom": 0}]}, "structure": {"cell": {"a": 13.276, "b": 3.305, "c": 5.936, "beta": 113.15}, "sites": [["Mn", "2a", 0, 0, 0], ["Mo", "4i", 0.2565, 0, 0.3135], ["S", "4i", 0.1127, 0, 0.4541], ["S", "4i", 0.3574, 0, 0.0163]], "relaxed_in": "r²SCAN", "starting_structure": "a guess, made by putting other elements into another crystal's structure, and relaxing or resizing it with learned potentials"}, "ground_state": {"method": "r²SCAN", "program": "dft", "energy_above_hull_meV_per_atom": 40}, "notes_on_the_results": {"notes": ["By their coarse meshes of k-points, the list's energies can be several meV off.", "Spins are opposed in all of the Mn–Mn pairs at 3.31 Å.", "This is the lowest state found from nine collinear starts. The list's distances and energies, per Mn, are from rougher runs with fewer k-points, on the structure relaxed from parallel spins. With the two compared states relaxed and with the full k-points, this state lies 120 meV per Mn below parallel spins. The list leaves out further states, from −31 up. In the list, the states at −40 and 0 are metals.", "In its magnetic order, a distortion strains the crystal by up to 0.3% and shifts atoms by up to 0.01 Å, which is averaged out in the structure that is given.", "Without a U, the gap in r²SCAN of a compound with moments on an open d shell can be several times too narrow."]}}